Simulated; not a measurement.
{"title": "Diffusion of Ir through TiN, as an interstitial", "series": ["Guests in TiN, between the sites", "Ir in conducting nitrides, between the sites"], "method": "Plane-wave PAW DFT in our DFT code, in a neutral periodic cell of the ideal crystal, of fixed size, at 0 K, with no zero-point energy or spin–orbit coupling. The learned potential PET-OMat-S 1.0 proposed starting structures, and gives none of the values. r²SCAN relaxed them with quicker settings: a 2×2×2 k-mesh, a smearing of 0.2 eV, coarser grids, larger cores for a host's late metals, and plane waves that fade out around 390 eV. r²SCAN's energies are single points at those structures, on a 6×6×6 mesh (interpolated from a coarser one) with that cutoff at 570 eV and a search for lower electronic and magnetic states, and are extrapolated from a smearing of 0.1 eV to none. PBEsol, RPBE and optB86b-vdW gave single points on the coarse mesh, with spin only where r²SCAN has moments and with those structures stretched to each one's own lattice, and take r²SCAN's correction for the mesh.", "search": "The potential found 5 forms and tried 45 paths between them. r²SCAN then made 10 relaxations, screened the saddles that could matter by single points, and made 3 climbing-image elastic bands, from bent starts. No saddle's vibrations were calculated. The search lets the guest push out a host atom that stays near, but adds no other defect to the ideal crystal. This is diffusion through the perfect lattice, while in a real film grain boundaries are often much faster.", "definitions": "The migration barrier is the highest saddle of the lowest path found on which the guest can travel without end, over the defect's lowest form. The highest saddle over the guest's own element is the solution energy plus the barrier. The guest comes from face-centred cubic Ir. A relaxation volume is by how much the defect would swell a free crystal, and directions are on the conventional cell's three axes.", "known_errors": "Interstitials' barriers in compounds haven't been checked against measurements. In tests, a final mesh 1.6 times as dense moved 9 barriers by 0.01 eV on average (0.4% of their size, and 0.03 eV at most), and 21 vacancies' formation energies by 0.03 eV on average (1.4% of their size, and 0.13 eV at most). Cells of twice the size moved 14 barriers by 0.09 eV on average (3.0% of their size, and 0.39 eV at most), and 12 vacancies' formation energies by 0.07 eV on average (2.3% of their size, and 0.29 eV at most). VASP in our DFT code's place moved 7 barriers by 0.01 eV on average (0.3% of their size, and 0.02 eV at most), and 4 vacancies' formation energies by 0.01 eV on average (0.3% of their size, and 0.02 eV at most). The search can miss a lower path or form. Of 53 routes that a test searched again, twice as hard and with other potentials, 4 ended with a saddle or a resting form over 0.1 eV lower, and 2 with one that much higher, by up to 23% of the barrier. ", "host": {"name": "TiN", "structure": "rock salt", "space_group": "Fm-3m (225)", "r²SCAN lattice constants, Å": [4.232, 4.232, 4.232], "r²SCAN bulk modulus, GPa": 296, "supercell": "128 sites, at least 11.97 Å from their images", "formation energy, eV per atom": {"r²SCAN": -1.95, "PBEsol": -1.93, "RPBE": -1.52, "optB86b-vdW": -1.94}, "r²SCAN mean Bader charges, e": {"Ti": 1.83, "N": -1.83}, "r²SCAN chemical potentials, in eV from the pure elements'": {"Ti-rich (where N vacancies cost nothing)": {"Ti": -0.89, "N": -3.01}, "N-rich (where Ti vacancies cost nothing)": {"Ti": -3.1, "N": -0.8}}}, "values": {"migration barrier, eV": {"r²SCAN": 0.53, "PBEsol": 0.64, "RPBE": 0.55, "optB86b-vdW": 0.57}, "solution energy, eV": {"r²SCAN": 10.85, "PBEsol": 10.92, "RPBE": 10.08, "optB86b-vdW": 10.7}, "highest saddle over the guest's own element, eV": {"r²SCAN": 11.38, "PBEsol": 11.56, "RPBE": 10.63, "optB86b-vdW": 11.26}, "directions": "That barrier is for travel in all three dimensions.", "agreement": "r²SCAN, PBEsol, RPBE and optB86b-vdW put the migration barrier from 0.53 to 0.64 eV, a spread of 21% of r²SCAN's value."}, "rates": {"about": "Each is log₁₀ of a rate in s⁻¹, as ν exp(−E/kT) with that functional's energy. ν is 2.2 THz, the frequency in a sine-shaped well of the limiting hop's r²SCAN height, length and mass. That leaves out the entropy and the number of equivalent hops, which can add two or more decades, and an error of 0.1 eV is 0.75 decades at 400 °C.", "one interstitial's passages over the highest saddle": {"100 °C": {"r²SCAN": 5.2, "PBEsol": 3.7, "RPBE": 5.0, "optB86b-vdW": 4.7}, "400 °C": {"r²SCAN": 8.4, "PBEsol": 7.6, "RPBE": 8.3, "optB86b-vdW": 8.1}, "800 °C": {"r²SCAN": 9.9, "PBEsol": 9.3, "RPBE": 9.8, "optB86b-vdW": 9.7}}}, "the lowest form, in r²SCAN": {"form": "The guest lies off the sites, 1.19 Å from the nearest. Empty or shared site: Ti (1.2 Å from the guest). An atom of Ti (2.1 Å from the guest) lies off the sites, 1.9 Å from an atom of N.", "guest's nearest atoms' distances, Å": {"N": [1.95, 1.95, 2.05], "Ti": [2.14, 2.37, 2.45, 2.45]}, "guest's Bader charge, e": 0.0, "guest's Bader volume, Å³": 14.2, "guest's moment, μB": 0.0, "relaxation volume, Å³": 26.6, "atoms around the guest (x y z from it, Å)": "N 0.58 -1.66 0.85; N 0.58 0.85 -1.66; N -1.72 0.78 0.78; Ti 1.10 1.30 1.30; Ti 0.68 -1.61 -1.61; Ti -1.71 -1.54 0.83; Ti -1.71 0.83 -1.54; N -1.57 -1.41 -1.41; Ti 2.65 -1.37 0.73; Ti 2.65 0.73 -1.37; N 2.88 0.80 0.80; N 0.59 0.77 3.05; N 0.59 3.05 0.77; Ti 0.57 -1.39 2.88; Ti 0.57 2.88 -1.39; N 2.70 -1.40 -1.40; Ti -1.58 0.75 2.87; Ti -1.58 2.87 0.75"}, "the highest saddle, in r²SCAN": {"on a hop in which": "the guest moves 1.47 Å and an atom of Ti moves 1.12 Å", "guest's nearest atoms' distances, Å": {"N": [1.93, 1.93], "Ti": [2.14, 2.15]}, "guest's Bader charge, e": -0.2, "guest's Bader volume, Å³": 14.3, "guest's moment, μB": 0.0, "relaxation volume, Å³": 27.3, "atoms around the guest (x y z from it, Å)": "N 1.37 -1.36 0.00; N -1.36 1.37 0.00; Ti -1.52 -1.52 -0.01; Ti 1.52 1.52 0.01; Ti 1.09 -1.08 -2.11; Ti 1.09 -1.08 2.11; Ti -1.08 1.09 -2.11; Ti -1.08 1.09 2.11; N -1.14 -1.14 -2.14; N -1.14 -1.14 2.14; N 1.16 1.16 2.14; N 1.16 1.16 -2.14; Ti 1.13 -3.29 0.00; Ti -3.29 1.13 0.00; Ti 3.30 -1.11 0.00; Ti -1.12 3.31 0.00"}, "path": {"about": "Energies here are r²SCAN's with the quicker settings, over form A, which is the lowest with the final ones. These hops can be repeated without end, and each round advances the guest by 2.12 Å along [0 0 1] on average.", "forms": {"A": {"energy, eV": 0.0, "form": "The guest lies off the sites, 1.19 Å from the nearest. Empty or shared site: Ti (1.2 Å from the guest). An atom of Ti (2.1 Å from the guest) lies off the sites, 1.9 Å from an atom of N."}}, "hops": [{"from": "A", "to": "A", "in which": "the guest moves 1.47 Å and an atom of Ti moves 1.12 Å", "top, eV": 0.49}, {"from": "A", "to": "A", "in which": "the guest moves 1.05 Å", "top, eV": 0.07}]}, "run_times": ["r²SCAN relaxation of the perfect supercell, in our DFT code (128 atoms): 56 s on 16 vCPUs (AMD EPYC).", "r²SCAN single points at the full cutoff, on the fine mesh with a search for lower electronic states, and on the coarse mesh, in our DFT code (128 atoms): 399 s on 32 vCPUs (AMD EPYC).", "single points in PBEsol, RPBE, optB86b-vdW, in our DFT code (128 atoms): 239 s on 8 vCPUs (Intel Xeon).", "relaxations of a reference crystal or molecule in each functional, in our DFT code, 8 runs (1 to 2 atoms): 7 to 26 s each on 8 vCPUs (AMD EPYC).", "a search for forms and paths with the learned potential PET-OMat-S 1.0, which only proposes structures (129 atoms): 1,016 s on 8 vCPUs (Intel Xeon).", "a stretch of the search for the lowest path, which is many r²SCAN relaxations and elastic bands, in our DFT code (129 atoms): 109 s on one H100.", "r²SCAN single points at the full cutoff, on the fine mesh with a search for lower electronic states, and on the coarse mesh, in our DFT code, 2 runs (129 atoms): 42 to 47 s each on one H100.", "single points in PBEsol, RPBE, optB86b-vdW, in our DFT code (129 atoms): 15 s on one H100."]}